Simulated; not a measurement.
{"material": "P-3m1 La₂O₃(0001) on Fm-3m NaBr(110)", "family": "junctions of semiconductors and insulators", "design": {"substrate": "NaBr", "film": "La2O3", "fit": 1}, "method": "One abrupt interface between two stoichiometric slabs in vacuum, at 0 K, with the film strained to the substrate. Indices are on the axes of each space group's standard setting. Each crystal was relaxed beforehand in r²SCAN+rVV10 in VASP. The learned potential PET-MAD ranked its faces and endings, and with D3 chose the arrangement, and but for magnetic metals and some other magnets set the film's thinning and inner displacements and each slab's far face, which DFT holds as they are. r²SCAN+rVV10 in our DFT code (PAW, 480 eV, dipole correction) relaxed up to 6 Å on each side of the interface, and the same atoms of each slab alone, for up to three pairs of endings. The values are those of the pair with the highest work of separation less the cost of its two cuts, which is the potential's less what the bare slabs gain in DFT. Band edges are those of the unstrained bulk crystals in HSE06, plus any spin–orbit shift from r²SCAN in VASP, lined up by the atoms' potentials in each slab's middle, and followed to the interface along any field there.", "check_against_measurements": {"summary": "The valence offsets were compared with published measurements on 103 pairs, whatever face was measured, and the conduction offsets on 40, many of them derived from measured gaps. They were 0.91 and 0.93 eV off (root mean square). Half of the valence offsets were within 0.38 eV, but 19 missed by over 1 eV, and the worst by 3.9 eV. Sorted afterwards, those with a face that is said to be made neutral by a partly filled plane, or with a warning of a field, did no better than predicting no change, and those with a gap of over 6 eV were about 1.2 eV off. The work and the dipole are unchecked. About a fifth of the library was added after this comparison: most of its magnets, ordered alloys and semimetals, every crystal of over 24 atoms, and those with Pr, Nd or a noble gas.", "properties": {"valence offset": {"bar": "missed, with a mean error in a change of 0.92 eV, against a bar of 0.35 and 1.76 for predicting no change", "least_change_taken_as_resolved": "0.95 eV"}, "conduction offset": {"bar": "missed, with a mean error in a change of 0.70 eV, against a bar of 0.35 and 1.42 for predicting no change", "least_change_taken_as_resolved": "0.95 eV"}}}, "known_limit": "Our DFT code often warns that a k-mesh, which is shifted off Γ, lacks the crystal's symmetry. For 107 bulk crystals with that warning, the HSE06 gaps were within 0.1 eV of VASP's. Its effect on the slabs is untested.", "warnings": ["Nothing tests how far the two crystals would react in time, or whether this interface could be grown. Other faces, endings or oxygen contents can give very different values."], "substrate": {"formula": "NaBr", "space_group": "Fm-3m", "lattice_lengths_A": [5.89, 5.89, 5.89], "face": "(110)", "cells_in_the_ending": 1, "outer_planes_before_relaxing": "NaBr, NaBr at 2.1 Å", "on_the_relaxed_bare_face": "each element's outermost atom lies at a depth of 0.0 Å for Br and 0.2 Å for Na", "hse06_gap_eV": 5.34, "r2scan_rvv10_gap_without_spin_orbit_coupling_eV": 5.01, "spin_orbit_coupling_included": true, "bare_ionisation_energy_eV": 6.92, "bare_electron_affinity_eV": 1.58}, "film": {"formula": "La2O3", "space_group": "P-3m1", "lattice_lengths_A": [3.924, 3.924, 6.077], "face": "(0001)", "cells_in_the_ending": 1, "outer_planes_before_relaxing": "O, La at 0.7 Å, O at 2.1 Å", "on_the_relaxed_bare_face": "each element's outermost atom lies at a depth of 0.0 Å for O and 0.7 Å for La", "note": "The lattice lengths are the unstrained crystal's, and the bare levels the strained film's.", "hse06_gap_eV": 5.27, "r2scan_rvv10_gap_without_spin_orbit_coupling_eV": 4.18, "spin_orbit_coupling_included": true, "bare_ionisation_energy_eV": 6.34, "bare_electron_affinity_eV": 1.07}, "fit": "11 cells of La₂O₃(0001) on 6 of NaBr(110), with [5-4-10] along [1-1-1], in 147.2 Å² and 273 atoms; the film is strained by +3.4% and −3.0% in the plane and +0.0% along its normal", "values": {"valence_offset_eV": 0.81, "conduction_offset_eV": 0.75, "work_of_separation_J_per_m2": 0.5, "shortest_distance_across_A": 2.26, "interface_dipole_eV": 0.23, "alignment": "staggered (type II), with the lower conduction edge in NaBr and the higher valence edge in La₂O₃"}, "standard_errors": {}, "definitions": {"valence_offset_eV": "The film's valence edge less the substrate's.", "conduction_offset_eV": "The film's conduction edge less the substrate's.", "work_of_separation_J_per_m2": "The energy to part the interface into two relaxed slabs, with the film still strained.", "shortest_distance_across_A": "The shortest distance between an atom of the substrate and one of the film.", "interface_dipole_eV": "How far joining raises the film's levels against the substrate's, from where a common vacuum level puts them."}, "search": ["the learned potential PET-MAD, with D3's dispersion, relaxed 32 placings, and has a work of separation of 0.67 J/m² for this one", "NaBr ends, before relaxing and in one cell of its face, in NaBr, NaBr at 2.1 Å", "La₂O₃ ends, before relaxing and in one cell of its face, in O, La at 0.7 Å, O at 2.1 Å"], "other_endings": [], "bonding": "shortest distance across 2.26 Å (O–Na, the film's atom first); contacts within 1.17 times their covalent radii and 0.7 Å of both atoms' shortest: O–Na 4.1 per nm² at 2.26–2.40 Å, La–Br 6.8 per nm² at 3.17–3.80 Å", "structure": {"cell_A": [[8.33, 5.89, 0.0], [-8.33, 11.78, 0.0], [0.0, 0.0, 50.4]], "symbols": "Na Br Na Br Na Br Na Br Na Br Na Br Na Br Na Br Na Br Na Br Na Br Na Br Na Br Na Br Na Br Na Br Na Br Na Br Na Br Na Br Na Br Na Br Na Br Na Br Na Br Na Br Na Br Na Br Na Br Na Br Na Br Na Br Na Br Na Br Na Br Na Br Na Br Na Br Na Br Na Br Na Br Na Br Na Br Na Br Na Br Na Br Na Br Na Br Na Br Na Br Na Br Na Br Na Br Na Br O La O La O O La O La O O La O La O O La O La O O La O La O O La O La O O La O La O O La O La O O La O La O O La O La O O La O La O O La O La O O La O La O O La O La O O La O La O O La O La O O La O La O O La O La O O La O La O O La O La O O La O La O O La O La O O La O La O O La O La O O La O La O O La O La O O La O La O O La O La O O La O La O O La O La O O La O La O O La O La O O La O La O", "substrate_atoms": 108, "positions_from_the_learned_potential_A": [[4.16, 11.78, 7.65], [-4.16, 8.83, 7.42], [-2.07, 8.84, 9.45], [-2.08, 5.89, 9.58], [4.16, 11.78, 11.66], [-4.16, 8.83, 11.61], [-2.08, 8.84, 13.72], [-2.08, 5.89, 13.72], [-4.16, 5.89, 15.8], [-4.16, 8.84, 15.8], [-2.08, 8.84, 17.88], [-2.08, 5.89, 17.88], [4.16, 11.75, 19.93], [-4.16, 8.83, 20.0], [-2.14, 8.83, 22.03], [-1.95, 5.89, 22.0], [-3.84, 5.87, 24.05], [-3.99, 8.8, 24.47], [-4.17, 11.78, 7.65], [-4.16, 14.72, 7.42], [-2.07, 14.73, 9.45], [-2.08, 11.78, 9.58], [-4.17, 11.78, 11.66], [-4.16, 14.72, 11.61], [-2.08, 14.73, 13.72], [-2.08, 11.78, 13.72], [-4.16, 11.78, 15.8], [4.16, 2.95, 15.8], [-2.08, 14.73, 17.88], [-2.08, 11.78, 17.88], [-4.2, 11.79, 19.88], [4.15, 2.94, 20.04], [-2.1, 14.72, 22.07], [-2.25, 11.81, 22.03], [-4.34, 11.85, 24.02], [4.17, 3.11, 24.35], [8.33, 5.89, 7.65], [0.01, 2.94, 7.42], [2.09, 2.95, 9.45], [-6.25, 11.78, 9.58], [8.33, 5.89, 11.66], [0.0, 2.94, 11.61], [2.08, 2.95, 13.72], [-6.25, 11.78, 13.72], [0.0, 0.0, 15.8], [-0.0, 2.95, 15.8], [2.08, 2.95, 17.88], [-6.25, 11.78, 17.88], [8.33, 5.89, 19.9], [0.03, 2.94, 20.03], [2.06, 2.96, 22.13], [-6.32, 11.77, 22.07], [-0.04, 17.32, 24.08], [-0.1, 2.75, 24.37], [-0.0, 5.89, 7.65], [0.01, 8.83, 7.42], [2.09, 8.84, 9.45], [2.08, 5.89, 9.58], [-0.0, 5.89, 11.66], [0.0, 8.83, 11.61], [2.08, 8.84, 13.72], [2.08, 5.89, 13.72], [-0.0, 5.89, 15.8], [-0.0, 8.84, 15.8], [2.08, 8.84, 17.88], [2.08, 5.89, 17.88], [0.04, 5.9, 19.89], [-0.04, 8.86, 19.96], [2.0, 8.89, 21.92], [2.2, 5.88, 22.07], [0.18, 6.0, 23.98], [-0.09, 8.89, 23.99], [-0.0, 11.78, 7.65], [0.01, 14.72, 7.42], [-6.24, 8.84, 9.45], [2.08, 11.78, 9.58], [-0.0, 11.78, 11.66], [0.0, 14.72, 11.61], [-6.25, 8.84, 13.72], [2.08, 11.78, 13.72], [-0.0, 11.78, 15.8], [-0.0, 14.73, 15.8], [-6.25, 8.84, 17.88], [2.08, 11.78, 17.88], [0.01, 11.8, 19.93], [-0.01, 14.73, 20.04], [-6.15, 8.79, 22.02], [2.08, 11.81, 22.09], [-0.3, 11.76, 24.0], [0.43, 14.48, 24.24], [4.16, 5.89, 7.65], [4.17, 8.83, 7.42], [-2.07, 2.95, 9.45], [6.25, 5.89, 9.58], [4.16, 5.89, 11.66], [4.17, 8.83, 11.61], [-2.08, 2.95, 13.72], [6.25, 5.89, 13.72], [4.16, 5.89, 15.8], [4.16, 8.84, 15.8], [-2.08, 2.95, 17.88], [6.25, 5.89, 17.88], [4.18, 5.88, 19.91], [4.19, 8.81, 19.96], [-2.04, 2.95, 22.04], [6.3, 5.85, 22.07], [4.37, 6.32, 24.06], [4.03, 9.05, 23.82], [2.98, 2.13, 42.98], [0.79, 2.69, 42.37], [-6.97, 12.28, 40.81], [2.78, 2.08, 39.32], [0.57, 2.64, 38.65], [2.76, 2.07, 36.88], [0.56, 2.63, 36.23], [-7.06, 12.25, 34.74], [2.73, 2.07, 33.24], [0.53, 2.62, 32.59], [2.75, 2.11, 30.61], [0.55, 2.69, 30.09], [-6.74, 11.74, 28.56], [-5.77, 13.56, 27.19], [0.34, 2.35, 27.58], [3.74, 5.88, 42.98], [1.54, 6.44, 42.37], [2.12, 4.25, 40.81], [3.53, 5.83, 39.32], [1.33, 6.38, 38.65], [3.52, 5.82, 36.88], [1.32, 6.38, 36.23], [2.02, 4.22, 34.74], [3.49, 5.81, 33.24], [1.29, 6.37, 32.59], [3.47, 5.8, 30.76], [1.17, 6.36, 30.17], [1.53, 4.59, 28.63], [3.04, 5.68, 27.17], [0.96, 6.13, 26.11], [7.53, 6.95, 42.98], [5.33, 7.51, 42.37], [5.9, 5.32, 40.81], [7.32, 6.9, 39.32], [5.12, 7.46, 38.65], [7.3, 6.89, 36.88], [5.1, 7.45, 36.23], [5.81, 5.29, 34.74], [7.28, 6.88, 33.24], [5.07, 7.44, 32.59], [7.33, 6.94, 30.8], [5.08, 7.41, 30.18], [5.94, 5.45, 28.83], [6.86, 6.79, 27.12], [4.71, 7.06, 26.29], [0.71, 8.56, 42.98], [-1.49, 9.12, 42.37], [-0.91, 6.92, 40.81], [0.5, 8.5, 39.32], [-1.7, 9.06, 38.65], [0.49, 8.5, 36.88], [-1.71, 9.05, 36.23], [-1.0, 6.89, 34.74], [0.46, 8.49, 33.24], [-1.74, 9.05, 32.59], [0.41, 8.54, 30.74], [-1.77, 9.12, 30.06], [-1.09, 6.43, 28.54], [0.41, 8.29, 27.0], [-1.79, 8.88, 27.31], [4.5, 9.63, 42.98], [2.3, 10.19, 42.37], [2.87, 7.99, 40.81], [4.29, 9.57, 39.32], [2.09, 10.13, 38.65], [4.28, 9.57, 36.88], [2.07, 10.12, 36.23], [2.78, 7.97, 34.74], [4.25, 9.56, 33.24], [2.04, 10.12, 32.59], [4.14, 9.46, 30.88], [2.02, 10.16, 30.12], [2.45, 7.73, 28.39], [4.07, 9.45, 26.98], [1.82, 10.11, 26.62], [-0.04, 4.81, 42.98], [-2.24, 5.37, 42.37], [-1.67, 3.17, 40.81], [-0.25, 4.76, 39.32], [-2.45, 5.31, 38.65], [-0.27, 4.75, 36.88], [-2.47, 5.31, 36.23], [-1.76, 3.15, 34.74], [-0.29, 4.74, 33.24], [-2.5, 5.3, 32.59], [-0.37, 4.66, 30.87], [-2.59, 5.2, 30.16], [6.0, 9.05, 28.46], [-0.56, 4.6, 27.16], [-2.83, 5.33, 26.16], [-2.32, 11.24, 42.98], [-4.52, 11.8, 42.37], [-3.94, 9.6, 40.81], [-2.52, 11.18, 39.32], [-4.73, 11.74, 38.65], [-2.54, 11.17, 36.88], [-4.74, 11.73, 36.23], [-4.03, 9.57, 34.74], [-2.57, 11.17, 33.24], [-4.77, 11.73, 32.59], [-2.54, 11.14, 30.89], [-4.77, 11.64, 30.14], [-4.08, 9.74, 28.8], [-2.83, 10.99, 27.08], [-5.04, 11.64, 26.16], [1.47, 12.31, 42.98], [-0.73, 12.87, 42.37], [-0.15, 10.67, 40.81], [1.26, 12.25, 39.32], [-0.94, 12.81, 38.65], [1.25, 12.24, 36.88], [-0.96, 12.8, 36.23], [-0.25, 10.64, 34.74], [1.22, 12.24, 33.24], [-0.98, 12.8, 32.59], [1.27, 12.29, 30.76], [-1.04, 12.78, 30.15], [-0.26, 10.88, 28.78], [0.88, 12.13, 27.17], [-1.25, 12.45, 26.14], [-3.07, 7.49, 42.98], [-5.27, 8.05, 42.37], [3.63, 11.74, 40.81], [-3.28, 7.43, 39.32], [-5.48, 7.99, 38.65], [-3.3, 7.42, 36.88], [-5.5, 7.98, 36.23], [3.54, 11.71, 34.74], [-3.32, 7.42, 33.24], [-5.53, 7.98, 32.59], [-3.3, 7.43, 30.72], [-5.47, 8.01, 30.1], [3.76, 11.38, 28.69], [-3.44, 7.21, 27.3], [2.55, 13.73, 27.44], [-1.56, 14.98, 42.98], [4.57, 3.76, 42.37], [-3.18, 13.35, 40.81], [-1.77, 14.93, 39.32], [4.36, 3.71, 38.65], [-1.78, 14.92, 36.88], [4.34, 3.7, 36.23], [-3.28, 13.32, 34.74], [-1.81, 14.92, 33.24], [4.32, 3.69, 32.59], [-1.84, 14.93, 30.82], [4.38, 3.75, 30.05], [-3.15, 12.86, 28.5], [-1.93, 14.67, 26.92], [4.09, 3.53, 27.56], [-6.1, 10.16, 42.98], [0.03, 16.62, 42.37], [0.6, 14.42, 40.81], [-6.31, 10.11, 39.32], [-0.18, 16.56, 38.65], [-6.33, 10.1, 36.88], [-0.2, 16.55, 36.23], [0.51, 14.39, 34.74], [-6.35, 10.1, 33.24], [-0.23, 16.55, 32.59], [-6.41, 10.0, 30.84], [-0.27, 16.55, 30.12], [-0.14, 14.45, 28.35], [-6.62, 10.0, 27.0], [-0.53, 16.66, 26.29]], "relaxed_positions_A": [[4.16, 11.78, 7.65], [-4.16, 8.83, 7.42], [-2.07, 8.84, 9.45], [-2.08, 5.89, 9.58], [4.16, 11.78, 11.66], [-4.16, 8.83, 11.61], [-2.08, 8.84, 13.72], [-2.08, 5.89, 13.72], [-4.16, 5.89, 15.8], [-4.16, 8.84, 15.8], [-2.08, 8.84, 17.88], [-2.08, 5.89, 17.88], [4.16, 11.75, 19.99], [-4.16, 8.84, 19.96], [-2.14, 8.84, 22.06], [-1.94, 5.91, 21.99], [-3.79, 5.85, 24.1], [-4.07, 8.79, 24.33], [-4.17, 11.78, 7.65], [-4.16, 14.72, 7.42], [-2.07, 14.73, 9.45], [-2.08, 11.78, 9.58], [-4.17, 11.78, 11.66], [-4.16, 14.72, 11.61], [-2.08, 14.73, 13.72], [-2.08, 11.78, 13.72], [-4.16, 11.78, 15.8], [4.16, 2.95, 15.8], [-2.08, 14.73, 17.88], [-2.08, 11.78, 17.88], [-4.2, 11.8, 19.93], [4.16, 2.95, 20.0], [-2.05, 14.72, 22.12], [-2.23, 11.8, 22.04], [-4.36, 11.84, 24.06], [4.21, 3.1, 24.27], [8.33, 5.89, 7.65], [0.01, 2.94, 7.42], [2.09, 2.95, 9.45], [-6.25, 11.78, 9.58], [8.33, 5.89, 11.66], [0.0, 2.94, 11.61], [2.08, 2.95, 13.72], [-6.25, 11.78, 13.72], [0.0, 0.0, 15.8], [0.0, 2.95, 15.8], [2.08, 2.95, 17.88], [-6.25, 11.78, 17.88], [8.33, 5.89, 19.94], [0.04, 2.94, 19.98], [2.08, 2.97, 22.17], [-6.31, 11.78, 22.06], [-0.06, 17.36, 24.11], [-0.07, 2.82, 24.28], [-0.0, 5.89, 7.65], [0.01, 8.83, 7.42], [2.09, 8.84, 9.45], [2.08, 5.89, 9.58], [-0.0, 5.89, 11.66], [0.0, 8.83, 11.61], [2.08, 8.84, 13.72], [2.08, 5.89, 13.72], [0.0, 5.89, 15.8], [0.0, 8.84, 15.8], [2.08, 8.84, 17.88], [2.08, 5.89, 17.88], [0.06, 5.9, 19.94], [-0.03, 8.86, 19.93], [2.0, 8.9, 21.96], [2.2, 5.89, 22.06], [0.21, 6.01, 24.04], [-0.07, 8.9, 23.98], [-0.0, 11.78, 7.65], [0.01, 14.72, 7.42], [-6.24, 8.84, 9.45], [2.08, 11.78, 9.58], [-0.0, 11.78, 11.66], [0.0, 14.72, 11.61], [-6.25, 8.84, 13.72], [2.08, 11.78, 13.72], [0.0, 11.78, 15.8], [0.0, 14.73, 15.8], [-6.25, 8.84, 17.88], [2.08, 11.78, 17.88], [0.01, 11.81, 19.99], [0.0, 14.74, 19.98], [-6.13, 8.79, 22.07], [2.09, 11.81, 22.08], [-0.32, 11.78, 24.09], [0.26, 14.55, 24.08], [4.16, 5.89, 7.65], [4.17, 8.83, 7.42], [-2.07, 2.95, 9.45], [6.25, 5.89, 9.58], [4.16, 5.89, 11.66], [4.17, 8.83, 11.61], [-2.08, 2.95, 13.72], [6.25, 5.89, 13.72], [4.16, 5.89, 15.8], [4.16, 8.84, 15.8], [-2.08, 2.95, 17.88], [6.25, 5.89, 17.88], [4.19, 5.88, 19.96], [4.18, 8.82, 19.92], [-2.02, 2.97, 22.05], [6.3, 5.88, 22.06], [4.4, 6.34, 24.12], [4.07, 9.05, 23.8], [2.96, 2.1, 43.01], [0.76, 2.66, 42.39], [-7.0, 12.25, 40.84], [2.75, 2.05, 39.35], [0.55, 2.6, 38.68], [2.73, 2.04, 36.91], [0.53, 2.6, 36.26], [-7.09, 12.22, 34.76], [2.71, 2.03, 33.27], [0.5, 2.59, 32.61], [2.71, 2.07, 30.61], [0.51, 2.65, 30.12], [-6.84, 11.76, 28.6], [-5.76, 13.59, 27.26], [0.33, 2.39, 27.49], [3.71, 5.85, 43.01], [1.52, 6.41, 42.39], [2.09, 4.21, 40.84], [3.51, 5.79, 39.35], [1.3, 6.35, 38.68], [3.49, 5.79, 36.91], [1.29, 6.34, 36.26], [2.0, 4.18, 34.76], [3.46, 5.78, 33.27], [1.26, 6.34, 32.61], [3.45, 5.76, 30.78], [1.15, 6.32, 30.2], [1.58, 4.54, 28.67], [3.09, 5.7, 27.23], [0.98, 6.16, 26.18], [7.5, 6.92, 43.01], [5.3, 7.48, 42.39], [5.88, 5.28, 40.84], [7.29, 6.87, 39.35], [5.09, 7.42, 38.68], [7.28, 6.86, 36.91], [5.07, 7.42, 36.26], [5.78, 5.26, 34.76], [7.25, 6.85, 33.27], [5.05, 7.41, 32.61], [7.29, 6.91, 30.78], [5.03, 7.39, 30.21], [5.88, 5.39, 28.82], [6.89, 6.78, 27.2], [4.74, 7.09, 26.33], [0.69, 8.53, 43.01], [-1.51, 9.09, 42.39], [-0.94, 6.89, 40.84], [0.48, 8.47, 39.35], [-1.72, 9.03, 38.68], [0.46, 8.46, 36.91], [-1.74, 9.02, 36.26], [-1.03, 6.86, 34.76], [0.44, 8.46, 33.27], [-1.77, 9.02, 32.61], [0.4, 8.5, 30.78], [-1.79, 9.07, 30.12], [-1.06, 6.52, 28.6], [0.36, 8.31, 27.07], [-1.85, 8.87, 27.11], [4.47, 9.6, 43.01], [2.27, 10.16, 42.39], [2.85, 7.96, 40.84], [4.26, 9.54, 39.35], [2.06, 10.1, 38.68], [4.25, 9.53, 36.91], [2.05, 10.09, 36.26], [2.75, 7.93, 34.76], [4.22, 9.53, 33.27], [2.02, 10.09, 32.61], [4.14, 9.45, 30.89], [2.0, 10.1, 30.15], [2.52, 7.77, 28.47], [4.07, 9.45, 27.02], [1.81, 10.1, 26.67], [-0.07, 4.78, 43.01], [-2.27, 5.34, 42.39], [-1.7, 3.14, 40.84], [-0.28, 4.72, 39.35], [-2.48, 5.28, 38.68], [-0.3, 4.72, 36.91], [-2.5, 5.27, 36.26], [-1.79, 3.11, 34.76], [-0.32, 4.71, 33.27], [-2.53, 5.27, 32.61], [-0.39, 4.63, 30.87], [-2.62, 5.2, 30.18], [6.02, 9.06, 28.49], [-0.55, 4.63, 27.2], [-2.83, 5.33, 26.22], [-2.34, 11.2, 43.01], [-4.54, 11.76, 42.39], [-3.97, 9.57, 40.84], [-2.55, 11.15, 39.35], [-4.75, 11.71, 38.68], [-2.57, 11.14, 36.91], [-4.77, 11.7, 36.26], [-4.06, 9.54, 34.76], [-2.59, 11.14, 33.27], [-4.8, 11.69, 32.61], [-2.58, 11.11, 30.91], [-4.81, 11.6, 30.17], [-4.1, 9.68, 28.79], [-2.8, 11.01, 27.15], [-5.03, 11.65, 26.21], [1.44, 12.27, 43.01], [-0.76, 12.84, 42.39], [-0.18, 10.64, 40.84], [1.23, 12.22, 39.35], [-0.97, 12.78, 38.68], [1.22, 12.21, 36.91], [-0.98, 12.77, 36.26], [-0.27, 10.61, 34.76], [1.19, 12.21, 33.27], [-1.01, 12.76, 32.61], [1.22, 12.25, 30.73], [-1.09, 12.75, 30.18], [-0.38, 10.77, 28.77], [0.9, 12.12, 27.28], [-1.19, 12.48, 26.21], [-3.1, 7.46, 43.01], [-5.3, 8.02, 42.39], [3.6, 11.71, 40.84], [-3.31, 7.4, 39.35], [-5.51, 7.96, 38.68], [-3.32, 7.39, 36.91], [-5.53, 7.95, 36.26], [3.51, 11.68, 34.76], [-3.35, 7.39, 33.27], [-5.56, 7.95, 32.61], [-3.34, 7.4, 30.75], [-5.51, 7.96, 30.13], [3.67, 11.42, 28.72], [-3.48, 7.25, 27.3], [2.55, 13.74, 27.28], [-1.59, 14.95, 43.01], [4.54, 3.73, 42.39], [-3.21, 13.32, 40.84], [-1.79, 14.9, 39.35], [4.33, 3.68, 38.68], [-1.81, 14.89, 36.91], [4.32, 3.67, 36.26], [-3.3, 13.29, 34.76], [-1.84, 14.88, 33.27], [4.29, 3.66, 32.61], [-1.88, 14.9, 30.84], [4.34, 3.7, 30.07], [-3.21, 12.9, 28.57], [-1.92, 14.71, 26.96], [4.11, 3.54, 27.48], [-6.13, 10.13, 43.01], [0.0, 16.58, 42.39], [0.58, 14.39, 40.84], [-6.34, 10.08, 39.35], [-0.21, 16.53, 38.68], [-6.35, 10.07, 36.91], [-0.23, 16.52, 36.26], [0.48, 14.36, 34.76], [-6.38, 10.07, 33.27], [-0.25, 16.51, 32.61], [-6.43, 9.97, 30.85], [-0.29, 16.51, 30.15], [-0.09, 14.44, 28.4], [-6.62, 10.02, 27.03], [-0.53, 16.65, 26.3]], "largest_force_eV_per_A": 0.019}, "run_times": ["structure search with the learned potential PET-MAD and D3 (273 atoms): 416 s on 16 vCPUs (AMD EPYC).", "r²SCAN+rVV10 potentials and edges of a bulk crystal in our DFT code, 2 runs (2 to 5 atoms): 4 to 6 s each on 16 vCPUs (AMD EPYC).", "HSE06 band edges of a bulk crystal in our DFT code, 2 runs (2 to 5 atoms): 5 to 7 s each on 16 vCPUs (AMD EPYC).", "r²SCAN+rVV10 relaxation of a slab in our DFT code, 3 runs (108 to 273 atoms): 66 to 1,473 s each on 16 vCPUs (Intel Xeon).", "r²SCAN+rVV10 single point of a slab in our DFT code, 3 runs (108 to 273 atoms): 84 to 307 s each on 16 vCPUs (AMD EPYC, Intel Xeon)."]}